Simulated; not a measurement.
{"material": "Pm-3n V₃Si(110) on F-43m AlAs(110)", "family": "metals on semiconductors and insulators", "design": {"substrate": "AlAs", "film": "V3Si", "fit": 1}, "method": "One abrupt interface between two stoichiometric slabs in vacuum, at 0 K, with the film strained to the substrate. Each crystal was relaxed beforehand in r²SCAN+rVV10 in VASP. The learned potential PET-MAD ranked its faces and endings, and with D3 chose the arrangement, and but for a ferromagnet set the film's thinning and inner displacements and each slab's far face, which DFT holds as they are. r²SCAN+rVV10 in our DFT code (PAW, 480 eV, dipole correction) relaxed up to 6 Å on each side of the interface, and the same atoms of each slab alone, for up to three pairs of endings. The values are those of the pair with the highest work of separation less what its two cuts cost in the potential. Band edges are those of the unstrained bulk crystals in HSE06, plus any spin–orbit shift from r²SCAN in VASP, lined up by the atoms' potentials in each slab's middle, and followed to the interface along any field there.", "check_against_measurements": {"summary": "The barriers were compared with published measurements on 249 pairs, whatever face was measured and with a pair's two barriers related by its measured gap, and were 0.45 eV off for electrons and 0.53 for holes (root mean square), with the largest misses on wide gaps. Their differences between two substrates under one metal beat predicting none, though for electrons only narrowly without the gaps of over 5 eV, but those between two metals on one substrate didn't: they were 0.44 eV off against 0.38, though 70% of those measured at 0.2 eV or more had the right sign. The works were compared with those of 62 pairs, mostly from liquid drops on ceramics or glass and then raised by 28% (the median by which the solid metals' calculated surface energies exceed their liquids' measured surface tensions), and were 0.76 J/m² too high on average, most of all on nitrides, SiC and diamond, and their differences were worse than predicting none (1.04 against 0.54 J/m²). The dipole is unchecked. Where two metals' barriers were calculated to differ by 0.65 eV or more, the measured difference was typically a third of that, so a ranking of metals is the calculation's, and may not hold in real contacts. The 25 electron barriers that were calculated at 0.6 eV or less, with 1.5 eV or more for holes, were 0.5 eV too low on average. About a fifth of the library was added after this comparison: most of its magnets, ordered alloys and semimetals, every crystal of over 24 atoms, and those with Pr, Nd or a noble gas. Eleven electron barriers with those metals, seven of them Cr's, were then 0.77 eV off, or 0.43 without Cr on BN, which was 2.2 eV too low. Three more were stopped unfinished.", "properties": {"electron barrier": {"bar": "missed, with an error in a change of substrate of 0.63 eV, against a bar of 0.40 and 1.31 for predicting no change", "least_change_taken_as_resolved": "0.65 eV"}, "hole barrier": {"bar": "missed, with an error in a change of substrate of 0.80 eV, against a bar of 0.40 and 1.71 for predicting no change", "least_change_taken_as_resolved": "0.8 eV"}}, "failed": {"a barrier's change between two metals on one substrate": "an error of 0.44 eV, against a bar of 0.40 and 0.38 for predicting no change", "work of separation": "an error in a change of 1.04 J/m², against a bar of 0.45 and 0.54 for predicting no change"}}, "warnings": ["Nothing tests whether the two crystals would react, or whether this interface could be grown. Other faces, endings or oxygen contents can give very different values."], "caution": "Some of these results are doubtful; see the notes after them.", "substrate": {"formula": "AlAs", "space_group": "F-43m", "lattice_lengths_A": [5.667, 5.667, 5.667], "face": "(110)", "cells_in_the_ending": 1, "outer_planes_before_relaxing": "AlAs, AlAs at 2.0 Å", "hse06_gap_eV": 1.98, "spin_orbit_coupling_included": true, "bare_ionisation_energy_eV": 5.74, "bare_electron_affinity_eV": 3.76}, "film": {"formula": "V3Si", "space_group": "Pm-3n", "lattice_lengths_A": [4.673, 4.673, 4.673], "face": "(110)", "cells_in_the_ending": 1, "outer_planes_before_relaxing": "V₂, V₂ at 0.8 Å, V₂ at 1.7 Å, Si₂ at 2.5 Å", "bare_work_function_eV": 3.89}, "fit": "3 cells of V₃Si(110) on 4 of AlAs(110), with [1-11] along [1-10], in 90.8 Å² and 168 atoms; the film is strained by −1.0% and −1.0% in the plane and +0.9% along its normal", "values": {"electron_barrier_eV": 0.74, "hole_barrier_eV": 1.24, "work_of_separation_J_per_m2": 3.17, "shortest_distance_across_A": 2.39, "interface_dipole_eV": -0.61}, "standard_errors": {}, "definitions": {"electron_barrier_eV": "The substrate's conduction edge less the Fermi level.", "hole_barrier_eV": "The Fermi level less the substrate's valence edge.", "work_of_separation_J_per_m2": "The energy to part the interface into two relaxed slabs, with the film still strained.", "shortest_distance_across_A": "The shortest distance between an atom of the substrate and one of the film.", "interface_dipole_eV": "How far joining raises the film's levels against the substrate's, from where a common vacuum level puts them."}, "search": ["the learned potential PET-MAD, with D3's dispersion, relaxed 32 placings of 3 pairs of endings, and has a work of separation of 3.43 J/m² for this one", "AlAs ends, before relaxing and in one cell of its face, in AlAs, AlAs at 2.0 Å", "V₃Si ends, before relaxing and in one cell of its face, in V₂, V₂ at 0.8 Å, V₂ at 1.7 Å, Si₂ at 2.5 Å"], "other_endings": ["in the same DFT with V₃Si ending in Si, V₂ at 0.8 Å, V₂ at 1.7 Å, V₂ at 2.5 Å, which ranks 1.01 J/m² behind: electron barrier 0.62 eV, hole barrier 1.36 eV, dipole +0.32 eV and work of separation 2.17 J/m²"], "bonding": "shortest distance across 2.39 Å (V–As, the film's atom first); contacts within 1.17 times their covalent radii and 0.7 Å of both atoms' shortest: V–As 20.9 per nm² at 2.39–3.07 Å, V–Al 27.5 per nm² at 2.54–2.95 Å", "structure": {"cell_A": [[8.015, 0.0, 0.0], [0.0, 11.334, 0.0], [0.0, 0.0, 43.2]], "symbols": "Al As Al As Al As Al As Al As Al As Al As Al As Al As Al As Al As Al As Al As Al As Al As Al As Al As Al As Al As Al As Al As Al As Al As Al As Al As Al As Al As Al As Al As Al As Al As Al As Al As Al As Al As Al As Si Si V V V V V V Si Si V V V V V V Si Si V V V V V V Si Si V V V V V V Si Si V V V V V V Si Si V V V V V V Si Si V V V V V V Si Si V V V V V V Si Si V V V V V V Si Si V V V V V V Si Si V V V V V V Si Si V V V V V V", "substrate_atoms": 72, "positions_from_the_learned_potential_A": [[8.01, 10.91, 7.57], [2.0, 4.08, 6.89], [2.0, 2.85, 9.02], [8.01, 1.43, 9.13], [0.0, 11.32, 11.13], [2.0, 4.22, 11.09], [2.0, 2.83, 13.11], [0.0, 1.42, 13.11], [0.0, 0.0, 15.12], [2.0, 4.25, 15.12], [2.0, 2.83, 17.12], [0.0, 1.42, 17.12], [7.99, 11.25, 19.04], [2.03, 4.28, 19.07], [1.88, 2.54, 20.77], [7.92, 0.99, 21.2], [0.97, 2.01, 23.32], [0.38, 4.12, 22.06], [8.01, 5.24, 7.57], [2.0, 9.75, 6.89], [2.0, 8.52, 9.02], [8.01, 7.09, 9.13], [0.0, 5.65, 11.13], [2.0, 9.89, 11.09], [2.0, 8.5, 13.11], [0.0, 7.08, 13.11], [0.0, 5.67, 15.12], [2.0, 9.92, 15.12], [2.0, 8.5, 17.12], [0.0, 7.08, 17.12], [8.0, 5.68, 19.15], [2.01, 9.98, 19.07], [1.88, 8.68, 21.11], [7.9, 7.26, 21.11], [7.34, 6.14, 23.24], [1.96, 9.88, 23.31], [4.0, 10.91, 7.57], [6.01, 4.08, 6.89], [6.01, 2.85, 9.02], [4.01, 1.43, 9.13], [4.01, 11.32, 11.13], [6.01, 4.22, 11.09], [6.01, 2.83, 13.11], [4.01, 1.42, 13.11], [4.01, 0.0, 15.12], [6.01, 4.25, 15.12], [6.01, 2.83, 17.12], [4.01, 1.42, 17.12], [4.03, 0.04, 19.12], [6.02, 4.21, 19.18], [6.24, 2.79, 21.23], [3.91, 1.23, 21.27], [4.64, 2.31, 23.33], [5.12, 4.77, 22.69], [4.0, 5.24, 7.57], [6.01, 9.75, 6.89], [6.01, 8.52, 9.02], [4.01, 7.09, 9.13], [4.01, 5.65, 11.13], [6.01, 9.89, 11.09], [6.01, 8.5, 13.11], [4.01, 7.08, 13.11], [4.01, 5.67, 15.12], [6.01, 9.92, 15.12], [6.01, 8.5, 17.12], [4.01, 7.08, 17.12], [4.05, 5.67, 19.14], [5.96, 9.92, 19.11], [5.89, 8.61, 21.14], [3.83, 7.27, 21.06], [3.14, 6.11, 23.16], [6.03, 9.86, 23.3], [4.64, 2.28, 36.31], [0.73, 2.21, 36.31], [2.75, 0.78, 35.74], [7.96, 11.27, 35.74], [6.69, 2.24, 34.82], [0.01, 4.13, 34.83], [1.41, 1.72, 33.99], [1.28, 10.31, 33.99], [7.35, 0.36, 33.2], [6.03, 4.12, 33.2], [0.02, 2.71, 32.36], [5.35, 1.77, 32.36], [1.35, 0.35, 31.54], [2.68, 2.24, 31.53], [6.69, 3.66, 30.72], [6.7, 0.82, 30.72], [4.69, 2.24, 29.88], [0.68, 2.24, 29.88], [2.7, 0.82, 29.08], [0.01, 11.21, 29.07], [6.7, 2.24, 28.21], [8.01, 4.13, 28.23], [1.35, 1.75, 27.44], [1.36, 10.26, 27.42], [7.34, 0.34, 26.58], [6.03, 4.12, 26.52], [0.02, 2.69, 25.71], [5.41, 1.72, 25.67], [1.37, 0.28, 25.11], [2.75, 2.24, 25.17], [6.77, 3.62, 24.04], [6.83, 0.77, 24.0], [7.31, 6.06, 36.31], [3.4, 5.98, 36.31], [5.42, 4.55, 35.74], [2.61, 3.71, 35.74], [1.35, 6.02, 34.82], [2.68, 7.91, 34.83], [4.09, 5.5, 33.99], [3.95, 2.76, 33.99], [2.0, 4.14, 33.2], [0.69, 7.9, 33.2], [2.69, 6.49, 32.36], [0.01, 5.55, 32.36], [4.02, 4.13, 31.54], [5.36, 6.02, 31.53], [1.35, 7.44, 30.72], [1.35, 4.59, 30.72], [7.36, 6.02, 29.88], [3.35, 6.02, 29.88], [5.36, 4.6, 29.04], [2.69, 3.66, 29.07], [1.35, 6.02, 28.24], [2.69, 7.9, 28.23], [4.01, 5.57, 27.39], [4.06, 2.71, 27.41], [2.01, 4.15, 26.63], [0.67, 7.92, 26.63], [2.64, 6.55, 25.67], [0.04, 5.55, 25.7], [3.98, 4.19, 24.97], [5.33, 6.06, 24.96], [1.2, 7.63, 24.16], [1.44, 4.47, 24.18], [1.97, 9.83, 36.31], [6.08, 9.76, 36.31], [0.08, 8.33, 35.74], [5.29, 7.49, 35.74], [4.02, 9.8, 34.82], [5.36, 0.35, 34.83], [6.76, 9.28, 33.99], [6.62, 6.54, 33.99], [4.67, 7.92, 33.2], [3.36, 0.34, 33.2], [5.36, 10.27, 32.36], [2.68, 9.33, 32.36], [6.69, 7.91, 31.54], [0.01, 9.8, 31.53], [4.02, 11.22, 30.72], [4.03, 8.37, 30.72], [2.02, 9.79, 29.88], [6.02, 9.79, 29.88], [0.01, 8.38, 29.08], [5.35, 7.44, 29.06], [4.02, 9.79, 28.23], [5.37, 0.35, 28.23], [6.66, 9.34, 27.41], [6.69, 6.48, 27.4], [4.67, 7.92, 26.58], [3.39, 0.32, 26.61], [5.29, 10.3, 25.69], [2.73, 9.27, 25.69], [6.67, 7.96, 25.06], [8.0, 9.79, 24.98], [3.86, 11.32, 23.96], [4.14, 8.35, 24.04]], "relaxed_positions_A": [[8.01, 10.91, 7.57], [2.0, 4.08, 6.89], [2.0, 2.85, 9.02], [8.01, 1.43, 9.13], [0.0, 11.32, 11.13], [2.0, 4.22, 11.09], [2.0, 2.83, 13.11], [0.0, 1.42, 13.11], [0.0, 0.0, 15.12], [2.0, 4.25, 15.12], [2.0, 2.83, 17.12], [0.0, 1.42, 17.12], [7.98, 11.25, 19.04], [2.02, 4.29, 19.05], [1.88, 2.53, 20.74], [7.94, 0.97, 21.2], [0.96, 1.99, 23.32], [0.48, 4.15, 22.06], [8.01, 5.24, 7.57], [2.0, 9.75, 6.89], [2.0, 8.52, 9.02], [8.01, 7.09, 9.13], [0.0, 5.65, 11.13], [2.0, 9.89, 11.09], [2.0, 8.5, 13.11], [0.0, 7.08, 13.11], [0.0, 5.67, 15.12], [2.0, 9.92, 15.12], [2.0, 8.5, 17.12], [0.0, 7.08, 17.12], [7.98, 5.68, 19.16], [2.0, 9.98, 19.05], [1.84, 8.71, 21.11], [7.88, 7.27, 21.11], [7.35, 6.13, 23.25], [2.01, 9.82, 23.34], [4.0, 10.91, 7.57], [6.01, 4.08, 6.89], [6.01, 2.85, 9.02], [4.01, 1.43, 9.13], [4.01, 11.32, 11.13], [6.01, 4.22, 11.09], [6.01, 2.83, 13.11], [4.01, 1.42, 13.11], [4.01, 0.0, 15.12], [6.01, 4.25, 15.12], [6.01, 2.83, 17.12], [4.01, 1.42, 17.12], [4.01, 0.04, 19.13], [6.02, 4.2, 19.2], [6.31, 2.79, 21.25], [3.95, 1.29, 21.23], [4.66, 2.3, 23.34], [5.14, 4.77, 22.7], [4.0, 5.24, 7.57], [6.01, 9.75, 6.89], [6.01, 8.52, 9.02], [4.01, 7.09, 9.13], [4.01, 5.65, 11.13], [6.01, 9.89, 11.09], [6.01, 8.5, 13.11], [4.01, 7.08, 13.11], [4.01, 5.67, 15.12], [6.01, 9.92, 15.12], [6.01, 8.5, 17.12], [4.01, 7.08, 17.12], [4.05, 5.69, 19.17], [5.95, 9.92, 19.11], [5.86, 8.63, 21.18], [3.79, 7.28, 21.1], [3.14, 6.06, 23.19], [5.98, 9.9, 23.32], [4.65, 2.27, 36.37], [0.74, 2.2, 36.37], [2.76, 0.77, 35.8], [7.97, 11.26, 35.8], [6.7, 2.24, 34.88], [0.02, 4.13, 34.89], [1.43, 1.72, 34.05], [1.29, 10.31, 34.05], [7.36, 0.36, 33.26], [6.05, 4.12, 33.26], [0.03, 2.71, 32.42], [5.36, 1.77, 32.42], [1.36, 0.35, 31.6], [2.7, 2.24, 31.6], [6.7, 3.66, 30.78], [6.71, 0.81, 30.78], [4.7, 2.24, 29.94], [0.69, 2.24, 29.94], [2.71, 0.81, 29.12], [0.02, 11.22, 29.12], [6.71, 2.24, 28.27], [8.03, 4.13, 28.28], [1.37, 1.74, 27.48], [1.35, 10.26, 27.46], [7.34, 0.33, 26.63], [6.07, 4.11, 26.57], [0.04, 2.67, 25.71], [5.39, 1.71, 25.71], [1.37, 0.26, 25.14], [2.75, 2.24, 25.2], [6.79, 3.61, 24.05], [6.82, 0.75, 24.06], [7.32, 6.05, 36.37], [3.42, 5.98, 36.37], [5.44, 4.55, 35.8], [2.63, 3.71, 35.8], [1.36, 6.02, 34.88], [2.7, 7.91, 34.89], [4.1, 5.5, 34.05], [3.96, 2.76, 34.05], [2.01, 4.14, 33.26], [0.7, 7.89, 33.26], [2.7, 6.48, 32.42], [0.02, 5.54, 32.42], [4.03, 4.13, 31.6], [5.37, 6.02, 31.6], [1.36, 7.44, 30.78], [1.37, 4.59, 30.78], [7.37, 6.01, 29.94], [3.36, 6.01, 29.94], [5.38, 4.6, 29.09], [2.69, 3.65, 29.12], [1.36, 6.01, 28.29], [2.7, 7.9, 28.27], [4.05, 5.54, 27.43], [4.07, 2.72, 27.44], [2.02, 4.14, 26.68], [0.7, 7.91, 26.69], [2.68, 6.54, 25.7], [0.09, 5.58, 25.73], [4.01, 4.16, 25.03], [5.38, 6.06, 25.02], [1.2, 7.61, 24.23], [1.43, 4.44, 24.24], [1.98, 9.83, 36.37], [6.09, 9.76, 36.37], [0.09, 8.33, 35.8], [5.3, 7.48, 35.8], [4.03, 9.79, 34.88], [5.37, 0.35, 34.89], [6.77, 9.27, 34.05], [6.63, 6.53, 34.05], [4.69, 7.91, 33.26], [3.37, 0.34, 33.26], [5.37, 10.26, 32.42], [2.69, 9.32, 32.42], [6.7, 7.9, 31.6], [0.03, 9.79, 31.6], [4.03, 11.21, 30.78], [4.04, 8.37, 30.78], [2.03, 9.79, 29.94], [6.04, 9.79, 29.94], [0.02, 8.37, 29.14], [5.37, 7.44, 29.11], [4.03, 9.79, 28.26], [5.38, 0.34, 28.26], [6.69, 9.33, 27.46], [6.69, 6.48, 27.44], [4.69, 7.92, 26.64], [3.39, 0.31, 26.66], [5.29, 10.29, 25.73], [2.72, 9.26, 25.73], [6.7, 7.98, 25.1], [7.98, 9.78, 25.02], [3.8, 11.34, 24.02], [4.17, 8.32, 24.09]], "largest_force_eV_per_A": 0.057}, "notes_on_the_results": {"known_limit": "The crystals have begun to react or mix, which the values include, where atoms have lost at least half of their shortest bonds to their own crystal and are bonded to the other: 2 As of AlAs (from Al to V). Against measurements of liquid metals on crystals with a gap, this method's works of separation did worse than predicting no change. They are those of ideal, clean faces, and can be many times the measured ones, above all on diamond, SiC and nitrides. Where a line on other endings gives only their values, their warnings weren't printed. Such an ending may have a field, charge in its bands, next to no gap or rearranged atoms, as about half of those in a test of junctions did. Our DFT code often warns that a k-mesh, which is shifted off Γ, lacks the crystal's symmetry. For 107 bulk crystals with that warning, the HSE06 gaps were within 0.1 eV of VASP's. Its effect on the slabs is untested.", "warnings": ["The interface has rearranged, moving an atom of Al in AlAs by 2.4 Å. The work includes that, and another search could end elsewhere."]}, "run_times": ["structure search with the learned potential PET-MAD and D3 (168 atoms): 333 s on 16 vCPUs (Intel Xeon).", "r²SCAN+rVV10 potentials and edges of a bulk crystal in our DFT code (2 atoms): 4 s on 16 vCPUs (AMD EPYC).", "HSE06 band edges of a bulk crystal in our DFT code (2 atoms): 6 s on 16 vCPUs (AMD EPYC).", "r²SCAN+rVV10 relaxation of a slab in our DFT code, 5 runs (72 to 168 atoms): 66 to 2,033 s each on 16 vCPUs (AMD EPYC, Intel Xeon).", "r²SCAN+rVV10 single point of a slab in our DFT code, 5 runs (72 to 168 atoms): 71 to 419 s each on 16 vCPUs (AMD EPYC, Intel Xeon)."]}